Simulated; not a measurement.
{"material": "Fd-3m LuRh₂(110) on Pnma GdAlO₃(100)", "family": "metals on semiconductors and insulators", "design": {"substrate": "GdAlO3", "film": "LuRh2", "fit": 1}, "method": "One abrupt interface between two stoichiometric slabs in vacuum, at 0 K, with the film strained to the substrate. Indices are on the axes of each space group's standard setting. Each crystal was relaxed beforehand in r²SCAN+rVV10 in VASP. The learned potential PET-MAD ranked its faces and endings, and with D3 chose the arrangement, and but for magnetic metals and some other magnets set the film's thinning and inner displacements and each slab's far face, which DFT holds as they are. r²SCAN+rVV10 in our DFT code (PAW, 480 eV, dipole correction) relaxed up to 6 Å on each side of the interface, and the same atoms of each slab alone, for up to three pairs of endings. The values are those of the pair with the highest work of separation less the cost of its two cuts, which is the potential's less what the bare slabs gain in DFT. Band edges are those of the unstrained bulk crystals in HSE06, plus any spin–orbit shift from r²SCAN in VASP, lined up by the atoms' potentials in each slab's middle, and followed to the interface along any field there.", "check_against_measurements": {"summary": "The barriers were compared with published measurements on 249 pairs, whatever face was measured and with a pair's two barriers related by its measured gap, and were 0.45 eV off for electrons and 0.53 for holes (root mean square), with the largest misses on wide gaps. Their differences between two substrates under one metal beat predicting none, though for electrons only narrowly without the gaps of over 5 eV, but those between two metals on one substrate didn't: they were 0.44 eV off against 0.38, though 70% of those measured at 0.2 eV or more had the right sign. The works were compared with those of 62 pairs, mostly from liquid drops on ceramics or glass and then raised by 28% (the median by which the solid metals' calculated surface energies exceed their liquids' measured surface tensions), and were 0.76 J/m² too high on average, most of all on nitrides, SiC and diamond, and their differences were worse than predicting none (1.04 against 0.54 J/m²). The dipole is unchecked. Where two metals' barriers were calculated to differ by 0.65 eV or more, the measured difference was typically a third of that, so a ranking of metals is the calculation's, and may not hold in real contacts. The 25 electron barriers that were calculated at 0.6 eV or less, with 1.5 eV or more for holes, were 0.5 eV too low on average. About a fifth of the library was added after this comparison: most of its magnets, ordered alloys and semimetals, every crystal of over 24 atoms, and those with Pr, Nd or a noble gas. Eleven electron barriers with those metals, seven of them Cr's, were then 0.77 eV off, or 0.43 without Cr on BN, which was 2.2 eV too low. Three more were stopped unfinished.", "properties": {"electron barrier": {"bar": "missed, with an error in a change of substrate of 0.63 eV, against a bar of 0.40 and 1.31 for predicting no change", "least_change_taken_as_resolved": "0.65 eV"}, "hole barrier": {"bar": "missed, with an error in a change of substrate of 0.80 eV, against a bar of 0.40 and 1.71 for predicting no change", "least_change_taken_as_resolved": "0.8 eV"}}, "failed": {"a barrier's change between two metals on one substrate": "an error of 0.44 eV, against a bar of 0.40 and 0.38 for predicting no change", "work of separation": "an error in a change of 1.04 J/m², against a bar of 0.45 and 0.54 for predicting no change"}}, "known_limit": "Against measurements of liquid metals on crystals with a gap, this method's works of separation did worse than predicting no change. They are those of ideal, clean faces, and can be many times the measured ones, above all on diamond, SiC and nitrides. Where our DFT code holds a lanthanide's 4f shell in the core, it uses pslibrary's PAW files with an added f projector. That projector was set by agreement with VASP, so a repeat in VASP isn't wholly independent.", "warnings": ["The 4f electrons of Gd and Lu are held in the core, as for a trivalent atom, by pslibrary's PAW files with an added f projector that was set by agreement with VASP.", "Nothing tests how far the two crystals would react in time, or whether this interface could be grown. Other faces, endings or oxygen contents can give very different values."], "substrate": {"formula": "GdAlO3", "space_group": "Pnma", "lattice_lengths_A": [5.278, 7.403, 5.214], "face": "(100)", "cells_in_the_ending": 1, "outer_planes_before_relaxing": "O₂, GdAl₂O₂ at 1.1 Å, Gd at 1.3 Å, O₂ at 2.3 Å", "on_the_relaxed_bare_face": "each element's outermost atom lies at a depth of 0.0 Å for O, 0.7 Å for Gd and 1.0 Å for Al", "hse06_gap_eV": 6.84, "r2scan_rvv10_gap_without_spin_orbit_coupling_eV": 5.81, "spin_orbit_coupling_included": true, "bare_ionisation_energy_eV": 7.83, "bare_electron_affinity_eV": 0.99}, "film": {"formula": "LuRh2", "space_group": "Fd-3m", "lattice_lengths_A": [7.389, 7.389, 7.389], "face": "(110)", "cells_in_the_ending": 1, "outer_planes_before_relaxing": "Lu₂Rh₂, Rh₂ at 1.3 Å, Lu₂Rh₂ at 2.6 Å", "on_the_relaxed_bare_face": "each element's outermost atom lies at a depth of 0.0 Å for Lu and 0.1 Å for Rh", "note": "The lattice lengths are the unstrained crystal's, and the bare levels the strained film's.", "bare_work_function_eV": 3.79}, "fit": "1 cell of LuRh₂(110) on 1 of GdAlO₃(100), with [1-10] along [001], in 38.6 Å² and 100 atoms; the film is strained by +0.2% and −0.2% in the plane and +0.2% along its normal", "values": {"electron_barrier_eV": 2.09, "hole_barrier_eV": 4.75, "work_of_separation_J_per_m2": 2.18, "shortest_distance_across_A": 2.18, "interface_dipole_eV": 0.71}, "standard_errors": {"work_of_separation_J_per_m2": 0.03, "electron_barrier_eV": 0.04, "hole_barrier_eV": 0.04, "interface_dipole_eV": 0.13, "shortest_distance_across_A": 0.06}, "definitions": {"electron_barrier_eV": "The substrate's conduction edge less the Fermi level.", "hole_barrier_eV": "The Fermi level less the substrate's valence edge.", "work_of_separation_J_per_m2": "The energy to part the interface into two relaxed slabs, with the film still strained.", "shortest_distance_across_A": "The shortest distance between an atom of the substrate and one of the film.", "interface_dipole_eV": "How far joining raises the film's levels against the substrate's, from where a common vacuum level puts them.", "standard_errors": "Rough allowances for tied endings, a field in a slab, charge in r²SCAN's bands or a semimetal's gap on the k-mesh. They aren't statistical, and leave out the method's own error."}, "search": ["the learned potential PET-MAD, with D3's dispersion, relaxed 30 placings of 3 pairs of endings, and has a work of separation of 2.23 J/m² for this one", "GdAlO₃ ends, before relaxing and in one cell of its face, in O₂, GdAl₂O₂ at 1.1 Å, Gd at 1.3 Å, O₂ at 2.3 Å", "LuRh₂ ends, before relaxing and in one cell of its face, in Lu₂Rh₂, Rh₂ at 1.3 Å, Lu₂Rh₂ at 2.6 Å", "the potential has no spin, and was given Y in place of Gd"], "other_endings": ["in the same DFT with LuRh₂ ending in Rh, Lu₂Rh₂ at 1.3 Å, Rh₂ at 2.6 Å (the cut goes through a plane of Rh₂, and leaves it partly filled, with Rh), which ranks 0.01 J/m² behind: electron barrier 2.18 eV, hole barrier 4.66 eV, dipole +0.97 eV and work of separation 2.12 J/m², with a bare work function of 4.14 eV for LuRh₂ and Lu–O nearest across (its joined cell's furthest atom, of Lu, moved 0.84 Å)", "in the same DFT with LuRh₂ ending in Rh₂, Lu₂Rh₂ at 1.3 Å, Rh₂ at 2.6 Å, which ranks 0.30 J/m² behind: electron barrier 3.18 eV, hole barrier 3.66 eV, dipole +0.17 eV and work of separation 1.87 J/m², with a bare work function of 4.34 eV for LuRh₂ and Rh–O nearest across (its joined cell's furthest atom, of Lu, moved 0.56 Å)", "another pair of endings ties with the first, in this ranking or in the potential's alone, so its values could have come first"], "bonding": "shortest distance across 2.18 Å (Lu–O, the film's atom first); contacts within 1.17 times their covalent radii and 0.7 Å of both atoms' shortest: Lu–O 10.4 per nm² at 2.18–2.55 Å, Rh–O 2.6 per nm² at 2.33 Å, Rh–Gd 5.2 per nm² at 2.82–2.97 Å, Rh–Al 2.6 per nm² at 2.96 Å, Lu–Al 2.6 per nm² at 2.97 Å", "structure": {"cell_A": [[5.214, 0.0, 0.0], [0.0, 7.403, 0.0], [0.0, 0.0, 44.8]], "symbols": "O O Gd O Al Al O Gd O O O O Gd O Al Al O Gd O O O O Gd O Al Al O Gd O O O O Gd O Al Al O Gd O O O O Gd O Al Al O Gd O O O O Gd O Al Al O Gd O O O O Gd O Al Al O Gd O O Rh Rh Lu Lu Rh Rh Rh Rh Lu Lu Rh Rh Rh Rh Lu Lu Rh Rh Rh Rh Lu Lu Rh Rh Rh Rh Lu Lu Rh Rh", "substrate_atoms": 70, "positions_from_the_learned_potential_A": [[3.56, 3.58, 6.91], [3.56, 0.12, 6.92], [2.77, 5.55, 7.6], [0.44, 1.85, 7.65], [5.09, 0.09, 7.91], [5.09, 3.61, 7.91], [4.98, 5.55, 7.87], [2.64, 1.85, 7.97], [1.51, 4.0, 8.86], [1.51, 7.11, 8.86], [4.16, 3.39, 9.46], [4.16, 0.31, 9.46], [0.11, 5.55, 10.19], [2.17, 1.85, 10.35], [2.6, 0.01, 10.45], [2.6, 3.69, 10.45], [3.03, 5.55, 10.53], [5.17, 1.85, 10.76], [1.1, 4.01, 11.57], [1.1, 7.09, 11.57], [3.68, 3.39, 12.02], [3.68, 0.32, 12.02], [2.56, 5.55, 12.89], [0.4, 1.85, 13.02], [0.0, 0.0, 13.1], [0.0, 3.7, 13.1], [4.82, 5.55, 13.18], [2.66, 1.85, 13.32], [1.49, 4.0, 14.23], [1.49, 7.1, 14.23], [4.1, 3.4, 14.61], [4.1, 0.3, 14.61], [0.05, 5.55, 15.52], [2.21, 1.85, 15.66], [2.61, 0.0, 15.74], [2.61, 3.7, 15.74], [3.0, 5.55, 15.82], [5.16, 1.85, 15.96], [1.12, 4.0, 16.87], [1.12, 7.1, 16.87], [3.73, 3.4, 17.25], [3.73, 0.3, 17.25], [2.56, 5.55, 18.16], [0.4, 1.85, 18.3], [0.0, 0.0, 18.38], [0.0, 3.7, 18.38], [4.82, 5.55, 18.46], [2.66, 1.85, 18.59], [1.52, 4.02, 19.5], [1.51, 7.08, 19.49], [4.12, 3.39, 19.93], [4.11, 0.3, 19.92], [0.06, 5.56, 20.72], [2.2, 1.85, 20.94], [2.59, 7.39, 21.02], [2.61, 3.71, 21.04], [3.04, 5.55, 21.12], [5.16, 1.84, 21.23], [1.07, 4.07, 22.11], [1.04, 7.07, 22.1], [3.68, 3.41, 22.65], [3.68, 0.25, 22.6], [2.56, 5.57, 23.4], [0.37, 1.88, 23.46], [5.2, 0.03, 23.69], [0.07, 3.72, 23.63], [4.72, 5.49, 23.99], [2.57, 1.75, 23.87], [1.57, 4.04, 24.75], [1.51, 7.08, 24.64], [2.85, 6.25, 37.89], [0.24, 3.08, 37.89], [2.85, 3.65, 36.88], [0.24, 5.67, 36.87], [1.54, 0.96, 36.68], [4.15, 0.96, 36.68], [0.24, 2.81, 35.38], [2.85, 6.51, 35.39], [0.24, 0.03, 34.16], [2.85, 1.89, 34.16], [4.15, 4.66, 34.1], [1.54, 4.67, 34.1], [2.85, 6.52, 32.8], [0.24, 2.81, 32.8], [2.85, 3.74, 31.49], [0.24, 5.59, 31.49], [1.54, 0.96, 31.49], [4.15, 0.96, 31.49], [0.27, 2.81, 30.17], [2.81, 6.54, 30.13], [0.24, 0.0, 28.88], [2.83, 1.82, 28.99], [4.14, 4.66, 28.94], [1.51, 4.7, 28.81], [3.0, 6.5, 27.46], [0.16, 2.77, 27.59], [2.76, 3.66, 26.58], [0.31, 5.71, 26.13], [1.46, 0.95, 26.47], [4.1, 1.02, 26.16]], "relaxed_positions_A": [[3.56, 3.58, 6.91], [3.56, 0.12, 6.92], [2.77, 5.55, 7.6], [0.44, 1.85, 7.65], [5.09, 0.09, 7.91], [5.09, 3.61, 7.91], [4.98, 5.55, 7.87], [2.64, 1.85, 7.97], [1.51, 4.0, 8.86], [1.51, 7.11, 8.86], [4.16, 3.39, 9.46], [4.16, 0.31, 9.46], [0.11, 5.55, 10.19], [2.17, 1.85, 10.35], [2.6, 0.01, 10.45], [2.6, 3.69, 10.45], [3.03, 5.55, 10.53], [5.17, 1.85, 10.76], [1.1, 4.01, 11.57], [1.1, 7.09, 11.57], [3.68, 3.39, 12.02], [3.68, 0.32, 12.02], [2.56, 5.55, 12.89], [0.4, 1.85, 13.02], [0.0, 0.0, 13.1], [0.0, 3.7, 13.1], [4.82, 5.55, 13.18], [2.66, 1.85, 13.32], [1.49, 4.0, 14.23], [1.49, 7.1, 14.23], [4.1, 3.4, 14.61], [4.1, 0.3, 14.61], [0.05, 5.55, 15.52], [2.21, 1.85, 15.66], [2.61, 0.0, 15.74], [2.61, 3.7, 15.74], [3.0, 5.55, 15.82], [5.16, 1.85, 15.96], [1.12, 4.0, 16.87], [1.12, 7.1, 16.87], [3.73, 3.4, 17.25], [3.73, 0.3, 17.25], [2.56, 5.55, 18.16], [0.4, 1.85, 18.3], [0.0, 0.0, 18.38], [0.0, 3.7, 18.38], [4.82, 5.55, 18.46], [2.66, 1.85, 18.59], [1.49, 3.99, 19.51], [1.5, 7.11, 19.5], [4.1, 3.41, 19.91], [4.1, 0.29, 19.9], [0.05, 5.56, 20.76], [2.23, 1.85, 20.95], [2.59, 7.4, 21.02], [2.62, 3.7, 21.05], [3.01, 5.55, 21.09], [5.16, 1.85, 21.25], [1.11, 4.04, 22.14], [1.07, 7.1, 22.11], [3.72, 3.41, 22.63], [3.71, 0.23, 22.6], [2.59, 5.57, 23.43], [0.38, 1.88, 23.51], [5.23, 0.03, 23.68], [0.11, 3.71, 23.65], [4.78, 5.47, 23.98], [2.6, 1.74, 23.96], [1.61, 4.02, 24.8], [1.48, 7.08, 24.67], [2.8, 6.27, 37.95], [0.19, 3.09, 37.95], [2.8, 3.66, 36.94], [0.19, 5.69, 36.94], [1.49, 0.98, 36.75], [4.1, 0.98, 36.75], [0.19, 2.83, 35.45], [2.8, 6.53, 35.45], [0.19, 0.05, 34.23], [2.8, 1.91, 34.23], [4.1, 4.68, 34.17], [1.49, 4.68, 34.17], [2.8, 6.53, 32.87], [0.19, 2.83, 32.87], [2.8, 3.75, 31.56], [0.19, 5.61, 31.56], [1.49, 0.98, 31.56], [4.1, 0.98, 31.56], [0.22, 2.81, 30.23], [2.77, 6.56, 30.2], [0.2, -0.0, 28.95], [2.78, 1.84, 29.06], [4.1, 4.68, 29.0], [1.47, 4.69, 28.89], [2.94, 6.51, 27.55], [0.09, 2.8, 27.68], [2.72, 3.69, 26.64], [0.32, 5.77, 26.12], [1.45, 0.99, 26.6], [4.09, 0.99, 26.24]], "largest_force_eV_per_A": 0.014}, "run_times": ["structure search with the learned potential PET-MAD and D3 (100 atoms): 372 s on 16 vCPUs (AMD EPYC).", "r²SCAN+rVV10 potentials and edges of a bulk crystal in our DFT code (20 atoms): 5 s on 16 vCPUs (AMD EPYC).", "HSE06 band edges of a bulk crystal in our DFT code (20 atoms): 28 s on 16 vCPUs (AMD EPYC).", "r²SCAN+rVV10 relaxation of a slab in our DFT code, 7 runs (30 to 100 atoms): 57 to 1,605 s each on 16 vCPUs (AMD EPYC, Intel Xeon).", "r²SCAN+rVV10 single point of a slab in our DFT code, 7 runs (30 to 100 atoms): 58 to 612 s each on 16 vCPUs (AMD EPYC, Intel Xeon)."]}